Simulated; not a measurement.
{"formula": "LaCrPoO6", "space_group": "P-31c", "property": "band gap", "method": {"name": "HSE06, without phonons or spin–orbit coupling, but for the values that name the coupling", "program": "dft", "known_error": "In our tests on 44 magnetic insulators of 3d metals, HSE06 missed the measured gap, mostly an edge of absorption, by 0.7 eV on average, and was usually too wide."}, "notes": ["Whether the gap is direct is judged in the zone of the magnetic cell, which is twice as large as the crystal's primitive cell and folds its bands.", "That is with the moments along c, and is only an estimate, since a magnet's band edges may be other states in the two methods.", "The remaining notes are on the crystal's structure and ground state.", "Nearly all the compounds of Po from which the hull is built are copies of like elements' compounds, so a missing competing phase is likelier than usual.", "r²SCAN can choose the wrong magnetic order, or give one to a crystal that really has none."], "caution": "The crystal's structure or ground state is in some doubt; see the notes after the results.", "values": {"band_gap_eV": 2.06, "gap_type": "indirect", "least_direct_gap_eV": 2.12, "band_gap_with_spin_orbit_eV": 2.08}, "structure": {"cell": {"a": 5.303, "c": 10.411}, "sites": [["La", "2b", 0, 0, 0], ["Cr", "2c", "1/3", "2/3", 0.25], ["Po", "2d", "2/3", "1/3", 0.25], ["O", "12i", -0.0174, 0.3584, 0.6434]], "relaxed_in": "r²SCAN", "starting_structure": "a guess, made by putting other elements into another crystal's structure, with its cell estimated from like compounds, by learned potentials and a fit to DFT's volumes"}, "ground_state": {"method": "r²SCAN", "program": "dft", "energy_above_hull_meV_per_atom": 137, "band_gap_eV": 0.82, "band_gap_with_spin_orbit_eV": 0.85, "magnetic_order": "antiferromagnetic"}, "notes_on_the_results": {"notes": ["The gap with spin–orbit coupling is HSE06's, plus the 0.02 eV that the coupling adds to the gap in r²SCAN on this structure.", "The coupling changes the ground state's gap by at most a third, and on average narrows its direct gaps by under a third of the least one, so the bands are taken not to be inverted by it.", "The remaining notes are on the crystal's structure and ground state.", "A non-collinear magnetic order, of which none was calculated, is likely to be lower.", "The ground state's band edges weren't searched for again with spin–orbit coupling, so its gap with that may be too wide."]}, "run_times": {"this_property": ["HSE06 single point with band energies (36 atoms, 16 k-points, bands at 5 k-points, spin-polarised): 3.0 min on 32 vCPUs (Intel Xeon)."]}}